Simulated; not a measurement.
{"formula": "ZnSnTeO6", "space_group": "P321", "property": "band gap", "method": {"name": "HSE06, without phonons or spin–orbit coupling, but for the values that name the coupling", "program": "dft", "known_error": "In our tests on 31 oxides and halides of Zn, Cd, Ga, In, Ge, Sn or Sb, HSE06's gap was nearly always narrower than the measured one, by 0.55 eV on average."}, "notes": ["The change that spin–orbit coupling makes to the gap is from HSE06 made self-consistent with it."], "structure": {"cell": {"a": 8.767, "c": 4.685}, "sites": [["Zn", "3e", 0.3701, 0, 0], ["Sn", "3f", 0.6986, 0, 0.5], ["Te", "1a", 0, 0, 0], ["Te", "2d", "1/3", "2/3", 0.4872], ["O", "6g", 0.0935, 0.2097, 0.2259], ["O", "6g", 0.1225, 0.5852, 0.2623], ["O", "6g", 0.2217, 0.4543, 0.7167]], "relaxed_in": "r²SCAN", "starting_structure": "a guess, made by putting other elements into another crystal's structure, and relaxing or resizing it with learned potentials"}, "values": {"band_gap_eV": 3.42, "gap_type": "direct", "valence_top_at": "Γ", "conduction_bottom_at": "Γ", "least_direct_gap_eV": 3.42, "band_gap_with_spin_orbit_eV": 3.42, "least_direct_gap_with_spin_orbit_eV": 3.42}, "ground_state": {"method": "r²SCAN", "program": "dft", "energy_above_hull_meV_per_atom": 0, "band_gap_eV": 2.29, "band_gap_with_spin_orbit_eV": 2.29, "magnetic_order": "none"}, "run_times": {"this_property": ["HSE06 single point with band energies (27 atoms, 36 k-points, bands at 3 k-points): 58 s on 16 vCPUs (AMD EPYC).", "HSE06 single point (27 atoms, 16 k-points): 23 s on 16 vCPUs (AMD EPYC).", "HSE06+SOC single point (27 atoms, 16 k-points): 3.1 min on 16 vCPUs (AMD EPYC).", "Together these used 71 vCPU-minutes."]}}